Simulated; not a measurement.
{"formula": "YNb3(PO4)6", "space_group": "R3", "property": "orbital make-up of the electronic states", "method": {"name": "r²SCAN, with Löwdin's projections of the states", "program": "our DFT code", "known_error": "In our tests on 61 crystals, our DFT code and VASP agreed within 0.05 eV on a centre and 1 point on a share nine times in ten, but another choice of orbitals often changes a share by 10 to 60% of itself, and typically moves a centre by 0.1 eV, or by 0.3 for an early metal's d and 0.7 for a metal's p."}, "notes": ["Our DFT code projects the states on free atoms' orbitals, made orthogonal by Löwdin's method, and our own script averages over energy, so counts and shares are approximate.", "A shell's centre is the mean energy of the middle 80% of its filled states, over all its element's atoms, and its marks are the means around their 10% and 90% points. Its count includes its share of the bonds, so a formally empty shell has one too.", "What a shell has below the lowest energy that is counted, as in the 2s bands of N, O and F, is left out, so its count can be short.", "Energies are from the valence-band top, and states are counted down to −12 eV. A shell may have gaps between its marks, so its centre is a mean and needn't be a level. Weight in a distant band can pull a mark far out, and the centre too.", "The shares of the highest filled and the lowest empty state are means over any states that are degenerate with them. Those within 0.3 eV can differ, since a flatter band nearby can outweigh that state.", "The rest of the states lies in shells that aren't named, such as most elements' outer s, or in no orbital, as between the atoms. Most metals' empty p shells aren't projected on, so their neighbours' counts and shares take in part of that weight.", "The d shell of Y is wide enough to take in part of the neighbours' states, so its weight in the filled states can be too high.", "The remaining notes are on the crystal's structure and ground state.", "In a wide-gap oxide of Ti, V, Nb, Ta, Mo or W, the gap in r²SCAN is typically 0 to 15% below the measured edge of absorption, by our tests."], "structure": {"cell": {"a": 8.778, "c": 22.392}, "sites": [["Y", "3a", 0, 0, -0.0001], ["Nb", "3a", 0, 0, 0.222], ["Nb", "3a", 0, 0, 0.5038], ["Nb", "3a", 0, 0, 0.7222], ["P", "9b", 0.0475, 0.3802, 0.7804], ["P", "9b", 0.0708, 0.6871, 0.2799], ["O", "9b", 0.0126, 0.1974, 0.4593], ["O", "9b", 0.0284, 0.8375, 0.2734], ["O", "9b", 0.0532, 0.2074, 0.7702], ["O", "9b", 0.055, 0.2235, 0.0607], ["O", "9b", 0.1546, 0.7287, 0.6171], ["O", "9b", 0.1587, 0.4705, 0.8367], ["O", "9b", 0.1749, 0.6983, 0.2236], ["O", "9b", 0.1905, 0.7279, 0.3352]], "relaxed_in": "r²SCAN", "starting_structure": "a guess, made by putting other elements into another crystal's structure, and relaxing or resizing it with learned potentials"}, "values": {"filled_shells": {"Y 4d": {"electrons_per_atom": 1.1, "centre_eV": -3.04, "lower_mark_eV": -5.8, "upper_mark_eV": -0.8}, "Nb 4d": {"electrons_per_atom": 2.5, "centre_eV": -4.52, "lower_mark_eV": -8.2, "upper_mark_eV": -1.7}, "P 3p": {"electrons_per_atom": 1.0, "centre_eV": -4.99, "lower_mark_eV": -6.9, "upper_mark_eV": -2.1}, "O 2p": {"electrons_per_atom": 5.0, "centre_eV": -2.75, "lower_mark_eV": -6.5, "upper_mark_eV": -0.4}}, "shares_within_0.3_eV_of_the_valence_band_top_percent": {"O 2p": 98, "the rest": 1}, "shares_within_0.3_eV_of_the_conduction_band_bottom_percent": {"Nb 4d": 69, "O 2p": 20, "P 3p": 4, "the rest": 6}, "shares_of_the_highest_filled_state_percent": {"O 2p": 98, "the rest": 1}, "shares_of_the_lowest_empty_state_percent": {"Nb 4d": 71, "O 2p": 17, "P 3p": 6, "the rest": 7}}, "ground_state": {"method": "r²SCAN", "program": "our DFT code", "energy_above_hull_meV_per_atom": 0, "magnetic_order": "none"}, "run_times": {"this_property": ["Our DFT code, r²SCAN single point with density of states (34 atoms, 4×4×4 k-mesh, 8×8×8 k-mesh for the density of states): 1.9 min on 16 vCPUs (AMD EPYC)."]}}